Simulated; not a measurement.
{"property": "how strain changes a point defect's energies", "host": "β-Ga2O3", "formula": "Ga2O3", "defect": "Pt on a site of Ga", "symbol": "Pt_Ga", "method": "Plane-wave PAW DFT, in a supercell of 170 sites with one k-point away from Γ, Gaussian smearing of 0.01 eV and no symmetry, at 0 K and without vibrations, dispersion or spin–orbit coupling. Each charge starts from its own lowest site, structure and spin, which a search of many sites, rebonded shapes and random moves had found in r²SCAN and HSE06, without strain. HSE06 relaxed the atoms to 0.005 eV/Å without strain, and to 0.01 at each strain of the series. DD-r²SCAN and r²SCAN each moved the atoms again, without strain. Each method has its own lattice and elastic constants, and its cutoff's middle is 510 eV in HSE06, 570 eV in DD-r²SCAN and 570 eV in r²SCAN. DD-r²SCAN is a dielectric-dependent global hybrid on r²SCAN, whose 26.5% of exact exchange is the inverse of r²SCAN's optical permittivity. G₀W₀ gives only the slope of the host's gap, on r²SCAN's orbitals and lattice and among 4×2×2 k-points, and warned that its gap or screening isn't converged. Each relaxed cell was searched for lower electronic states, with an open shell's net spin held. A strained one starts from the unstrained structure and magnetic order, so another form may come lower under strain. Dipoles come from the stress less the perfect supercell's, averaged over the defect's own symmetry. Charged formation energies have Kumagai and Oba's correction, with r²SCAN's static permittivity and its slope in the strain. Their dipoles take the band edge's own slope, in place of the program's estimated offset.", "known_error": "Against measurements, and as a share of their mean size, HSE06 missed the volumes of 12 dopants in Si, Ge, GaAs and diamond by 20% on average, the pressure shifts of 16 levels in Si, Ge, GaAs and InP by 19%, and the traceless dipoles of 6 defects in Si and diamond by 26%, with every clear sign right. Most of those levels' shifts are largely the band's own. No other host was checked, and so no oxide or nitride.", "definitions": "Strain and stress are positive in tension. The conventional cell's a lies along x and its b in the plane of x and y, and tensors are listed as xx, yy, zz, yz, xz and xy. The elastic dipole is minus the formation energy's slope in the strain, with the atoms' chemical potentials fixed. The relaxation volume is that energy's slope in the pressure, where 1 Å³ is 6.24 meV/GPa. It's the crystal's change of volume at a fixed number of sites. An atom's listed neighbours are only its nearest, and may leave out bonds that are over about a tenth longer. A charged defect's values depend on where its electrons go, and have the Fermi level tied to the valence band's top unless they name the conduction band. Where a strain splits either edge, dipoles and slopes take its mean, while the series takes the highest valence state and the lowest conduction one. Under biaxial strain the crystal is a film on the named plane with a free face, and under uniaxial stress a bar along the named direction with free sides, both by linear elasticity. The values hold only for the printed form and its copies under the host's symmetry. Any form on an unlike site or along an unlike bond wasn't strained, though it can lie close in energy and have slopes of the other sign.", "notes": ["All the methods share a supercell and k-point that needn't have the host's symmetry. Where an unpaired electron has nearly equal orbitals to choose from, that can pick one or turn the dipole."], "host_crystal": {"space_group": "C2/m", "a_b_c_Å": {"HSE06": [12.279, 3.042, 5.808], "DD-r²SCAN": [12.163, 3.017, 5.77], "r²SCAN": [12.256, 3.04, 5.809]}, "β_in_HSE06_degrees": 103.8, "volume_per_atom_Å3": {"HSE06": 10.53, "DD-r²SCAN": 10.28, "r²SCAN": 10.51}, "bulk_modulus_GPa": {"HSE06": 181, "DD-r²SCAN": 197, "r²SCAN": 181}, "elastic_constants_in_HSE06_GPa": {"C11": 246, "C12": 127, "C13": 135, "C15": -19, "C22": 357, "C23": 81, "C25": 14, "C33": 358, "C35": 8, "C44": 52, "C46": 18, "C55": 76, "C66": 99}, "band_gap_eV": {"HSE06": 4.19, "DD-r²SCAN": 5.74, "r²SCAN": 3.02}, "gap_under_pressure_meV_per_GPa": {"HSE06": 46.3, "DD-r²SCAN": 44.7, "r²SCAN": 45.0, "G₀W₀": 53.8}, "dipole_to_add_per_unit_charge_for_the_conduction_band_in_HSE06_eV": [8.4, 7.8, 9.0, 0.0, -0.6, 0.0]}, "states": [{"charge": 1, "net_spin_μB": 0, "structure_in_HSE06": {"point_group_within_0.1_Å": "m", "in_words": "One Pt has 6 O at 1.99 to 2.02 Å, and lies on a site of Ga, which in the perfect crystal has 6 neighbours at a mean 2.00 Å.", "nearest_atoms_Å": ["Pt 0.00 0.00 0.00", "O -1.94 0.00 -0.46", "O 0.32 1.53 -1.23", "O 0.32 -1.53 -1.23", "O 1.90 0.00 0.58", "O -0.16 -1.52 1.32", "O -0.16 1.52 1.32"]}, "Bader_charges_and_volumes_in_HSE06": "Pt +1.72 e and 12.0 Å³; the perfect host's Ga +2.01 e and 7.7 Å³; the perfect host's O -1.34 e and 12.4 Å³", "elastic_dipole_eV": {"HSE06": [1.8, 4.5, 2.9, 0.0, 1.1, 0.0], "DD-r²SCAN": [2.2, 5.1, 3.4, 0.0, 1.2, 0.0], "r²SCAN": [2.0, 5.1, 3.6, 0.0, 0.9, 0.0]}, "relaxation_volume_Å3": {"HSE06": 2.6, "DD-r²SCAN": 2.8, "r²SCAN": 2.9}, "relaxation_volume_with_the_Fermi_level_at_the_conduction_band_Å3": {"HSE06": 10.0, "DD-r²SCAN": 9.9, "r²SCAN": 10.2}, "slopes_of_the_formation_energy": {"meV_per_%_of_biaxial_strain": {"(0 0 1)": {"HSE06": -46, "DD-r²SCAN": -54, "r²SCAN": -49}}, "meV_per_%_of_strain_under_uniaxial_stress": {"[1 0 0]": {"HSE06": 1, "DD-r²SCAN": 0, "r²SCAN": 4}}}}, {"charge": 0, "net_spin_μB": 1, "structure_in_HSE06": {"point_group_within_0.04_Å": "1", "in_words": "One Pt has 4 O at 2.01 to 2.06 Å and 2 O at 2.23 to 2.29 Å, and lies on a site of Ga, which in the perfect crystal has 6 neighbours at a mean 2.00 Å. The largest moments, in μB, are 0.62 on Pt, 0.16 on O and 0.13 on O.", "nearest_atoms_Å": ["Pt 0.00 0.00 0.00", "O -1.96 0.00 -0.47", "O 1.91 -0.02 0.63", "O 0.33 -1.59 -1.20", "O -0.15 1.56 1.33", "O 0.47 1.73 -1.32", "O -0.13 -1.75 1.48"]}, "Bader_charges_and_volumes_in_HSE06": "Pt +1.38 e and 13.7 Å³", "elastic_dipole_eV": {"HSE06": [4.7, 10.0, 6.6, -2.7, 0.7, -0.6], "DD-r²SCAN": [5.4, 11.1, 7.4, -2.7, 0.8, -0.6], "r²SCAN": [5.0, 10.5, 7.0, -2.6, 0.7, -0.5]}, "relaxation_volume_Å3": {"HSE06": 6.0, "DD-r²SCAN": 6.2, "r²SCAN": 6.4}, "slopes_of_the_formation_energy": {"meV_per_%_of_biaxial_strain": {"(0 0 1)": {"HSE06": -108, "DD-r²SCAN": -119, "r²SCAN": -113}}, "meV_per_%_of_strain_under_uniaxial_stress": {"[1 0 0]": {"HSE06": 1, "DD-r²SCAN": 0, "r²SCAN": 1}}}}, {"charge": -1, "net_spin_μB": 0, "structure_in_HSE06": {"point_group_within_0.1_Å": "1", "in_words": "One Pt has 4 O at 2.01 to 2.06 Å, and lies on a site of Ga, which in the perfect crystal has 6 neighbours at a mean 2.00 Å. The host's other largest moves are O by 0.73 Å and O by 0.56 Å.", "nearest_atoms_Å": ["Pt 0.00 0.00 0.00", "O -1.96 -0.01 -0.47", "O 0.35 -1.62 -1.17", "O 1.92 -0.04 0.66", "O -0.12 1.59 1.31", "O -0.08 -2.02 1.65", "O 0.78 2.05 -1.48"]}, "Bader_charges_and_volumes_in_HSE06": "Pt +0.94 e and 16.0 Å³", "elastic_dipole_eV": {"HSE06": [7.5, 15.4, 10.2, -4.1, -0.8, -1.3], "DD-r²SCAN": [8.1, 16.8, 11.1, -4.0, -1.1, -1.3], "r²SCAN": [7.8, 15.9, 10.4, -3.8, -1.0, -1.2]}, "relaxation_volume_Å3": {"HSE06": 9.3, "DD-r²SCAN": 9.2, "r²SCAN": 9.6}, "relaxation_volume_with_the_Fermi_level_at_the_conduction_band_Å3": {"HSE06": 1.9, "DD-r²SCAN": 2.1, "r²SCAN": 2.3}, "slopes_of_the_formation_energy": {"meV_per_%_of_biaxial_strain": {"(0 0 1)": {"HSE06": -166, "DD-r²SCAN": -177, "r²SCAN": -170}}, "meV_per_%_of_strain_under_uniaxial_stress": {"[1 0 0]": {"HSE06": 6, "DD-r²SCAN": 7, "r²SCAN": 6}}}}], "levels": [{"transition": "(+1/0)", "above_the_valence_band_eV": {"HSE06": 3.53, "DD-r²SCAN": 4.16, "r²SCAN": 2.73}, "growth_of_its_distance_from_the_valence_band_meV_per_GPa": {"HSE06": 21, "DD-r²SCAN": 21, "r²SCAN": 21}, "growth_of_its_distance_from_the_conduction_band_meV_per_GPa": {"HSE06": 25, "DD-r²SCAN": 24, "r²SCAN": 24}}, {"transition": "(0/-1)", "notes": ["In r²SCAN it lies outside the gap."], "above_the_valence_band_eV": {"HSE06": 4.08, "DD-r²SCAN": 4.9, "r²SCAN": 3.33}, "growth_of_its_distance_from_the_valence_band_meV_per_GPa": {"HSE06": 20, "DD-r²SCAN": 19, "r²SCAN": 20}, "growth_of_its_distance_from_the_conduction_band_meV_per_GPa": {"HSE06": 26, "DD-r²SCAN": 25, "r²SCAN": 25}}], "agreement_of_the_methods": "Each of the defect's volumes and slopes has 3 methods. Of the 12 that aren't close to zero, they agree on every sign, and their range is a median 6% of the largest size. They agree on the order of the charges' volumes.", "series_in_HSE06": {"hydrostatic_pressure": {"volume_change_%": [-1.5, 0.0, 1.5], "pressure_GPa": [2.8, 0.0, -2.63], "band_gap_eV": [4.316, 4.19, 4.065], "charge_+1": {"change_in_formation_energy_meV": [46, 0, -44], "the_same_at_the_conduction_band_meV": [171, 0, -169], "mean_distance_from_Pt_to_its_6_nearest_O_Å": [1.994, 2.0, 2.007]}, "charge_0": {"change_in_formation_energy_meV": [103, 0, -100], "mean_distance_from_Pt_to_its_5_nearest_O_Å": [2.06, 2.067, 2.074]}, "charge_-1": {"change_in_formation_energy_meV": [157, 0, -154], "mean_distance_from_Pt_to_its_4_nearest_O_Å": [2.027, 2.034, 2.041]}, "(+1/0)_above_the_valence_band_eV": [3.588, 3.53, 3.474], "(0/-1)_above_the_valence_band_eV": [4.138, 4.085, 4.03]}, "biaxial_strain_on_(0 0 1)": {"strain_%": [-2.0, -1.0, 0.0, 1.0, 2.0], "stress_GPa": [-7.17, -3.62, 0.0, 3.62, 7.17], "volume_change_per_unit_strain": 1.39, "band_gap_eV": [4.386, 4.293, 4.19, 4.038, 3.861], "rise_of_the_valence_top_beyond_its_mean_slope_meV": [-2, -1, 0, 41, 98], "charge_+1": {"change_in_formation_energy_meV": [88, 46, 0, -7, 3], "the_same_at_the_conduction_band_meV": [284, 149, 0, -159, -327], "mean_distance_from_Pt_to_its_6_nearest_O_Å": [1.989, 1.994, 2.0, 2.006, 2.012]}, "charge_0": {"change_in_formation_energy_meV": [210, 106, 0, -109, -219], "mean_distance_from_Pt_to_its_5_nearest_O_Å": [2.056, 2.061, 2.067, 2.073, 2.08]}, "charge_-1": {"change_in_formation_energy_meV": [290, 157, 0, -211, -448], "mean_distance_from_Pt_to_its_4_nearest_O_Å": [2.021, 2.027, 2.034, 2.041, 2.049]}, "(+1/0)_above_the_valence_band_eV": [3.652, 3.591, 3.53, 3.428, 3.308], "(0/-1)_above_the_valence_band_eV": [4.165, 4.135, 4.085, 3.983, 3.856]}, "uniaxial_stress_along_[1 0 0]": {"strain_%": [-1.0, 0.0, 1.0], "stress_GPa": [-1.6, 0.0, 1.59], "volume_change_per_unit_strain": 0.39, "band_gap_eV": [4.221, 4.19, 4.157], "charge_+1": {"change_in_formation_energy_meV": [-1, 0, 4], "the_same_at_the_conduction_band_meV": [30, 0, -29], "mean_distance_from_Pt_to_its_6_nearest_O_Å": [1.999, 2.0, 2.002]}, "charge_0": {"change_in_formation_energy_meV": [-1, 0, 2], "mean_distance_from_Pt_to_its_5_nearest_O_Å": [2.066, 2.067, 2.068]}, "charge_-1": {"change_in_formation_energy_meV": [-8, 0, 4], "mean_distance_from_Pt_to_its_4_nearest_O_Å": [2.032, 2.034, 2.037]}, "(+1/0)_above_the_valence_band_eV": [3.531, 3.53, 3.528], "(0/-1)_above_the_valence_band_eV": [4.077, 4.085, 4.087]}}, "run_times": ["HSE06 relaxation and search for lower states of the perfect supercell, in the DFT code (170 atoms): 29 s on one H200.", "HSE06 relaxation and search for lower states, in the DFT code, 3 runs (170 atoms): 34 to 39 s each on one H100.", "HSE06 relaxations and searches for lower states under strain of the perfect supercell, in the DFT code, 2 runs (170 atoms): 53 to 57 s each on one H200.", "HSE06 relaxations and searches for lower states under strain of the perfect supercell, in the DFT code (170 atoms): 91 s on one H100.", "HSE06 relaxations and searches for lower states under strain, in the DFT code, 3 runs (170 atoms): 198 to 238 s each on one H100.", "DD-r²SCAN relaxation and search for lower states of the perfect supercell, in the DFT code (170 atoms): 42 s on one H200.", "DD-r²SCAN relaxation and search for lower states, in the DFT code, 3 runs (170 atoms): 46 to 66 s each on one H100.", "r²SCAN relaxation and search for lower states of the perfect supercell, in the DFT code (170 atoms): 139 s on 8 vCPUs (AMD EPYC).", "r²SCAN relaxation and search for lower states, in the DFT code, 3 runs (170 atoms): 235 to 322 s each on 8 vCPUs (AMD EPYC)."]}